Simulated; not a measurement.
{"series": "Bi clusters on Pt(111)", "what_changes": "the number of atoms", "about": "These values are gathered from the members' own records, and the series may have further members that aren't given here. A pair of members is compared in the methods that have both. The methods disagree on it if two put it in opposite orders, each by more than any stated margin, and it's otherwise too close to tell if one is within that margin. Signs are counted likewise. A percentage is null where the mean size is within the margin. Agreement between methods doesn't show that they're right.", "quantities": [{"quantity": "binding of the last atom, against a lone adatom, in eV", "methods_and_checks": ["Slab DFT in our DFT code, on the lowest flat and heaped clusters that a search with learned potentials and DFT found. Each semilocal method relaxed those, and any hybrid's or VASP's values are single points. A positive binding is a gain. One that breaks or much stretches a bond of the slab counts as reacted, and is used only where no other was found, or where most clusters react. A cluster is heaped if an atom sits on top of others, or stands over 1.2 Å above one and clearly further from the slab, so an upright one counts. Any other is called flat, and can be tilted, puckered or even three-dimensional. Either may be a saddle. This method missed our own marks against measurements. In r²SCAN+rVV10, dimers' binding on metals had a median error of 47% (0.09 eV; always guessing the measured median gives 34%), too strong in 6 of 14, with the right sign in 10 of 11 changes over 0.1 eV. Lone atoms' binding, nearly all on metals, had a median error of 26% (0.53 eV; always guessing the measured median gives 15%), too strong in 21 of 26, with the right sign in 48 of 62 changes over 0.1 eV. Whether the flat cluster of six is the lower gave the observed wetting in 50 of 59 pairs, and wrongly said 'wets' in 9 and 'does not wet' in 0, while guessing that metals alone are wetted gets 50. No nitride, silica or passivated face was among these. The search can miss a form's lowest cluster, and the slab, its mesh or a sheet's cell can be too small. A search of twice the effort from another seed, on 25 random pairs whose surface mostly stays intact, ended over 0.1 eV lower for 8 of 129 structures and as much higher for 1 (by at most 1.2 eV, or 11% of that one's binding against free atoms). It found 6 forms that the first hadn't, and missed 3. With a denser mesh (and a metal one layer thicker) or a wider sheet, the binding per atom of 12 clusters of four against free atoms moved by at most 0.09 eV (2%). Heaped less flat moved by at most 0.11 eV (10% of its mean size), but for one case whose new search missed the lowest heap, by 2.0 eV."], "members": [{"member": "2 atoms", "note": "Its own record lists doubts.", "r²SCAN+rVV10": -0.44, "RPBE": -0.41, "PBEsol": -0.4}, {"member": "3 atoms", "note": "Its own record lists doubts.", "r²SCAN+rVV10": -0.61, "RPBE": -0.6, "PBEsol": -0.54}, {"member": "4 atoms", "note": "Its own record lists doubts.", "r²SCAN+rVV10": -0.38, "RPBE": -0.45, "PBEsol": -0.38}, {"member": "5 atoms", "note": "Its own record lists doubts.", "r²SCAN+rVV10": -0.89, "RPBE": -0.88, "PBEsol": -0.79}, {"member": "6 atoms", "note": "Its own record lists doubts.", "r²SCAN+rVV10": -1.2, "RPBE": -1.15, "PBEsol": -1.05}], "agreement": {"margin": 0.05, "all methods": {"on_each_member's_sign": {"agree": 5, "disagree": 0}, "on_each_pair's_order": {"agree": 9, "disagree": 0, "too_close_to_tell": 1}}, "RPBE against r²SCAN+rVV10": {"on_each_member's_sign": {"agree": 5, "disagree": 0}, "on_each_pair's_order": {"agree": 9, "disagree": 0, "too_close_to_tell": 1}, "mean_difference": 0.006, "mean_absolute_difference_as_percent_of_the_mean_size": 4.8, "mean_absolute_difference_in_changes_between_members_as_percent_of_their_mean_size": 12.4}, "PBEsol against r²SCAN+rVV10": {"on_each_member's_sign": {"agree": 5, "disagree": 0}, "on_each_pair's_order": {"agree": 9, "disagree": 0, "too_close_to_tell": 1}, "mean_difference": 0.072, "mean_absolute_difference_as_percent_of_the_mean_size": 10.2, "mean_absolute_difference_in_changes_between_members_as_percent_of_their_mean_size": 17.2}}}, {"quantity": "heaped less flat, for the whole cluster (positive if flat is lower), in eV", "methods_and_checks": ["Slab DFT in our DFT code, on the lowest flat and heaped clusters that a search with learned potentials and DFT found. Each semilocal method relaxed those, and any hybrid's or VASP's values are single points. A positive binding is a gain. One that breaks or much stretches a bond of the slab counts as reacted, and is used only where no other was found, or where most clusters react. A cluster is heaped if an atom sits on top of others, or stands over 1.2 Å above one and clearly further from the slab, so an upright one counts. Any other is called flat, and can be tilted, puckered or even three-dimensional. Either may be a saddle. This method missed our own marks against measurements. In r²SCAN+rVV10, dimers' binding on metals had a median error of 47% (0.09 eV; always guessing the measured median gives 34%), too strong in 6 of 14, with the right sign in 10 of 11 changes over 0.1 eV. Lone atoms' binding, nearly all on metals, had a median error of 26% (0.53 eV; always guessing the measured median gives 15%), too strong in 21 of 26, with the right sign in 48 of 62 changes over 0.1 eV. Whether the flat cluster of six is the lower gave the observed wetting in 50 of 59 pairs, and wrongly said 'wets' in 9 and 'does not wet' in 0, while guessing that metals alone are wetted gets 50. No nitride, silica or passivated face was among these. The search can miss a form's lowest cluster, and the slab, its mesh or a sheet's cell can be too small. A search of twice the effort from another seed, on 25 random pairs whose surface mostly stays intact, ended over 0.1 eV lower for 8 of 129 structures and as much higher for 1 (by at most 1.2 eV, or 11% of that one's binding against free atoms). It found 6 forms that the first hadn't, and missed 3. With a denser mesh (and a metal one layer thicker) or a wider sheet, the binding per atom of 12 clusters of four against free atoms moved by at most 0.09 eV (2%). Heaped less flat moved by at most 0.11 eV (10% of its mean size), but for one case whose new search missed the lowest heap, by 2.0 eV."], "members": [{"member": "4 atoms", "note": "Its own record lists doubts.", "r²SCAN+rVV10": 3.22, "RPBE": 2.49, "PBEsol": 2.86}, {"member": "5 atoms", "note": "Its own record lists doubts.", "r²SCAN+rVV10": 2.47, "RPBE": 1.85, "PBEsol": 2.14}], "agreement": {"margin": 0.05, "all methods": {"on_each_member's_sign": {"agree": 2, "disagree": 0}, "on_each_pair's_order": {"agree": 1, "disagree": 0}}, "RPBE against r²SCAN+rVV10": {"on_each_member's_sign": {"agree": 2, "disagree": 0}, "on_each_pair's_order": {"agree": 1, "disagree": 0}, "mean_difference": -0.675, "mean_absolute_difference_as_percent_of_the_mean_size": 23.7, "mean_absolute_difference_in_changes_between_members_as_percent_of_their_mean_size": 14.7}, "PBEsol against r²SCAN+rVV10": {"on_each_member's_sign": {"agree": 2, "disagree": 0}, "on_each_pair's_order": {"agree": 1, "disagree": 0}, "mean_difference": -0.345, "mean_absolute_difference_as_percent_of_the_mean_size": 12.1, "mean_absolute_difference_in_changes_between_members_as_percent_of_their_mean_size": 4.0}}}]}